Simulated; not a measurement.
{"series": "Adsorption of water and the alcohols, ROH, on a free sheet of graphene", "what_changes": "the group R", "about": "These values are gathered from the members' own records, and the series may have further members that aren't given here. A pair of members is compared in the methods that have both. The methods disagree on it if two put it in opposite orders, each by more than any stated margin, and it's otherwise too close to tell if one is within that margin. Signs are counted likewise. A percentage is null where the mean size is within the margin. Agreement between methods doesn't show that they're right.", "quantities": [{"quantity": "adsorption energy, in eV", "methods_and_checks": ["Plane-wave PAW DFT, with one adsorbate in a periodic slab's cell. A learned potential proposed the poses, r²SCAN+rVV10 relaxed the best, and the other functionals took its lowest structure, which they relaxed again on metals and left as it was elsewhere, so another form may be lower in them. Each value is for the lowest structure found in which the adsorbate stays whole, counted from the clean slab and the free adsorbate, and is negative for binding. A member that reacted in every start, or in effect in its lowest structure, is missing. Reactions weren't searched for and no barrier was calculated, so a member with no remark on a lower product may be only metastable too. Members can also differ in their cell, as each one's coverage shows, and unlike surfaces in their slab's thickness and in how fully they're ended."], "members": [{"member": "H2O", "note": "0.8 per nm²; no bond to the surface", "r²SCAN+rVV10": -0.13, "rev-vdW-DF2": -0.11, "RPBE-D3": -0.13}, {"member": "MeOH", "note": "0.8 per nm²; no bond to the surface", "r²SCAN+rVV10": -0.22, "rev-vdW-DF2": -0.19, "RPBE-D3": -0.23}, {"member": "EtOH", "note": "0.8 per nm²; no bond to the surface", "r²SCAN+rVV10": -0.29, "rev-vdW-DF2": -0.26, "RPBE-D3": -0.3}, {"member": "iPrOH", "note": "0.8 per nm²; no bond to the surface", "r²SCAN+rVV10": -0.32, "rev-vdW-DF2": -0.3, "RPBE-D3": -0.28}], "agreement": {"margin": 0.05, "all methods": {"on_each_member's_sign": {"agree": 4, "disagree": 0}, "on_each_pair's_order": {"agree": 4, "disagree": 0, "too_close_to_tell": 2}}, "rev-vdW-DF2 against r²SCAN+rVV10": {"on_each_member's_sign": {"agree": 4, "disagree": 0}, "on_each_pair's_order": {"agree": 5, "disagree": 0, "too_close_to_tell": 1}, "mean_difference": 0.025, "mean_absolute_difference_as_percent_of_the_mean_size": 10.4, "mean_absolute_difference_in_changes_between_members_as_percent_of_their_mean_size": 6.2}, "RPBE-D3 against r²SCAN+rVV10": {"on_each_member's_sign": {"agree": 4, "disagree": 0}, "on_each_pair's_order": {"agree": 4, "disagree": 0, "too_close_to_tell": 2}, "mean_difference": 0.005, "mean_absolute_difference_as_percent_of_the_mean_size": 6.2, "mean_absolute_difference_in_changes_between_members_as_percent_of_their_mean_size": 25.0}}}]}